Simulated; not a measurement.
{"material": "Pnnm FeSe₂(010) on R-3c ZnCO₃(10-14)", "family": "junctions of semiconductors and insulators", "design": {"substrate": "ZnCO3", "film": "FeSe2", "fit": 1}, "method": "One abrupt interface between two stoichiometric slabs in vacuum, at 0 K, with the film strained to the substrate. Indices are on the axes of each space group's standard setting. Each crystal was relaxed beforehand in r²SCAN+rVV10 in VASP. The learned potential PET-MAD ranked its faces and endings, and with D3 chose the arrangement, and but for magnetic metals and some other magnets set the film's thinning and inner displacements and each slab's far face, which DFT holds as they are. r²SCAN+rVV10 in our DFT code (PAW, 480 eV, dipole correction) relaxed up to 6 Å on each side of the interface, and the same atoms of each slab alone, for up to three pairs of endings. The values are those of the pair with the highest work of separation less the cost of its two cuts, which is the potential's less what the bare slabs gain in DFT. Band edges are those of the unstrained bulk crystals in HSE06, plus any spin–orbit shift, lined up by the atoms' potentials in each slab's middle, and followed to the interface along any field there. The spin–orbit shifts of ZnCO₃ and FeSe₂ are from r²SCAN in VASP.", "check_against_measurements": {"summary": "The valence offsets were compared with published measurements on 103 pairs, whatever face was measured, and the conduction offsets on 40, many of them derived from measured gaps. They were 0.91 and 0.93 eV off (root mean square). Half of the valence offsets were within 0.38 eV, but 19 missed by over 1 eV, and the worst by 3.9 eV. Sorted afterwards, those with a face that is said to be made neutral by a partly filled plane, or with a warning of a field, did no better than predicting no change, and those with a gap of over 6 eV were about 1.2 eV off. The work and the dipole are unchecked. About a fifth of the library was added after this comparison: most of its magnets, ordered alloys and semimetals, every crystal of over 24 atoms, and those with Pr, Nd or a noble gas.", "properties": {"valence offset": {"bar": "missed, with a mean error in a change of 0.92 eV, against a bar of 0.35 and 1.76 for predicting no change", "least_change_taken_as_resolved": "0.95 eV"}, "conduction offset": {"bar": "missed, with a mean error in a change of 0.70 eV, against a bar of 0.35 and 1.42 for predicting no change", "least_change_taken_as_resolved": "0.95 eV"}}}, "known_limit": "Our DFT code often warns that a k-mesh, which is shifted off Γ, lacks the crystal's symmetry. For 107 bulk crystals with that warning, the HSE06 gaps were within 0.1 eV of VASP's. Its effect on the slabs is untested.", "warnings": ["Nothing tests how far the two crystals would react in time, or whether this interface could be grown. Other faces, endings or oxygen contents can give very different values."], "caution": "Some of these results are doubtful; see the notes after them.", "substrate": {"formula": "ZnCO3", "space_group": "R-3c", "lattice_lengths_A": [4.647, 4.647, 14.826], "face": "(10-14)", "cells_in_the_ending": 1, "outer_planes_before_relaxing": "O₂, Zn₂C₂O₂ at 0.8 Å, O₂ at 1.5 Å, O₂ at 2.7 Å", "on_the_relaxed_bare_face": "each element's outermost atom lies at a depth of 0.0 Å for O, 0.7 Å for C and 0.8 Å for Zn", "hse06_gap_eV": 5.84, "r2scan_rvv10_gap_without_spin_orbit_coupling_eV": 4.38, "spin_orbit_coupling_included": true, "bare_ionisation_energy_eV": 8.34, "bare_electron_affinity_eV": 2.5}, "film": {"formula": "FeSe2", "space_group": "Pnnm", "lattice_lengths_A": [4.77, 5.745, 3.572], "face": "(010)", "cells_in_the_ending": 1, "outer_planes_before_relaxing": "Se, Fe at 0.8 Å, Se at 1.5 Å, Se at 2.9 Å", "on_the_relaxed_bare_face": "each element's outermost atom lies at a depth of 0.0 Å for Se and 0.9 Å for Fe", "note": "The lattice lengths are the unstrained crystal's, and the bare levels the strained film's.", "hse06_gap_eV": 1.55, "r2scan_rvv10_gap_without_spin_orbit_coupling_eV": 0.79, "spin_orbit_coupling_included": true, "bare_ionisation_energy_eV": 5.52, "bare_electron_affinity_eV": 3.97}, "fit": "2 cells of FeSe₂(010) on 1 of ZnCO₃(10-14), with [100] along [1-210], in 33.9 Å² and 118 atoms; the film is strained by +2.1% and −2.6% in the plane and +0.4% along its normal", "values": {"valence_offset_eV": 2.83, "conduction_offset_eV": -1.46, "work_of_separation_J_per_m2": 0.96, "shortest_distance_across_A": 2.06, "interface_dipole_eV": 0.01, "alignment": "straddling (type I), with the lower conduction edge in FeSe₂ and the higher valence edge in FeSe₂"}, "standard_errors": {}, "definitions": {"valence_offset_eV": "The film's valence edge less the substrate's.", "conduction_offset_eV": "The film's conduction edge less the substrate's.", "work_of_separation_J_per_m2": "The energy to part the interface into two relaxed slabs, with the film still strained.", "shortest_distance_across_A": "The shortest distance between an atom of the substrate and one of the film.", "interface_dipole_eV": "How far joining raises the film's levels against the substrate's, from where a common vacuum level puts them."}, "search": ["the learned potential PET-MAD, with D3's dispersion, relaxed 32 placings, and has a work of separation of 0.74 J/m² for this one", "ZnCO₃ ends, before relaxing and in one cell of its face, in O₂, Zn₂C₂O₂ at 0.8 Å, O₂ at 1.5 Å, O₂ at 2.7 Å", "FeSe₂ ends, before relaxing and in one cell of its face, in Se, Fe at 0.8 Å, Se at 1.5 Å, Se at 2.9 Å"], "other_endings": [], "bonding": "shortest distance across 2.06 Å (Fe–O, the film's atom first); contacts within 1.17 times their covalent radii and 0.7 Å of both atoms' shortest: Fe–O 5.9 per nm² at 2.06–2.08 Å, Se–Zn 5.9 per nm² at 2.46 Å", "structure": {"cell_A": [[4.647, 0.0, 0.0], [0.0, 7.295, 0.0], [0.0, 0.0, 56.0]], "symbols": "O O Zn Zn C C O O O O O O Zn Zn C C O O O O O O Zn Zn C C O O O O O O Zn Zn C C O O O O O O Zn Zn C C O O O O O O Zn Zn C C O O O O O O Zn Zn C C O O O O Se Fe Se Se Fe Se Se Fe Se Se Fe Se Se Fe Se Se Fe Se Se Fe Se Se Fe Se Se Fe Se Se Fe Se Se Fe Se Se Fe Se Se Fe Se Se Fe Se Se Fe Se Se Fe Se", "substrate_atoms": 70, "positions_from_the_learned_potential_A": [[1.59, 5.05, 7.42], [3.05, 1.4, 7.42], [4.6, 0.44, 8.25], [0.04, 4.08, 8.25], [2.39, 2.23, 8.08], [2.26, 5.88, 8.08], [1.09, 2.25, 8.04], [3.56, 5.9, 8.04], [2.99, 3.12, 8.85], [1.66, 6.77, 8.85], [3.98, 0.77, 10.18], [0.66, 4.42, 10.18], [2.34, 3.42, 10.86], [2.3, 7.07, 10.86], [0.01, 5.25, 10.9], [4.64, 1.61, 10.9], [3.37, 5.26, 10.87], [1.27, 1.61, 10.87], [0.64, 6.08, 11.64], [4.0, 2.44, 11.64], [1.68, 3.75, 12.86], [2.97, 0.1, 12.86], [4.65, 6.4, 13.62], [4.65, 2.75, 13.62], [2.32, 0.92, 13.62], [2.32, 4.57, 13.62], [1.03, 0.92, 13.62], [3.61, 4.57, 13.62], [2.97, 1.75, 14.37], [1.68, 5.39, 14.37], [4.0, 6.71, 15.59], [0.64, 3.06, 15.59], [2.32, 2.06, 16.34], [2.32, 5.71, 16.34], [4.65, 3.89, 16.34], [4.65, 0.24, 16.34], [3.36, 3.89, 16.34], [1.29, 0.24, 16.34], [0.64, 4.71, 17.1], [4.0, 1.06, 17.1], [1.68, 2.38, 18.31], [2.97, 6.02, 18.31], [4.65, 5.02, 19.07], [4.65, 1.37, 19.07], [2.32, 6.85, 19.07], [2.32, 3.2, 19.07], [1.03, 6.85, 19.07], [3.61, 3.2, 19.07], [2.97, 0.37, 19.82], [1.68, 4.02, 19.82], [4.02, 5.35, 21.09], [0.64, 1.67, 21.07], [2.36, 0.72, 21.79], [2.32, 4.36, 21.74], [0.01, 2.51, 21.8], [0.01, 6.17, 21.84], [3.37, 2.54, 21.79], [1.29, 6.19, 21.83], [0.66, 3.33, 22.55], [4.0, 6.96, 22.62], [1.81, 1.07, 23.88], [2.81, 4.5, 23.84], [4.57, 3.72, 24.37], [0.17, 0.05, 24.47], [2.22, 5.38, 24.58], [2.56, 1.65, 24.75], [0.93, 5.47, 24.46], [3.81, 1.83, 24.44], [2.84, 6.12, 25.39], [2.11, 2.0, 25.88], [2.11, 2.09, 48.58], [0.85, 3.91, 47.69], [4.1, 2.09, 47.09], [1.78, 3.91, 45.67], [3.08, 2.08, 44.91], [4.41, 3.91, 44.16], [2.09, 2.09, 42.79], [0.76, 3.91, 42.04], [4.08, 2.1, 41.28], [1.76, 3.92, 39.91], [3.09, 2.09, 39.15], [4.41, 3.91, 38.39], [2.09, 2.09, 37.02], [0.76, 3.91, 36.27], [4.08, 2.1, 35.51], [1.76, 3.92, 34.14], [3.09, 2.09, 33.38], [4.41, 3.91, 32.62], [2.09, 2.09, 31.26], [0.76, 3.91, 30.49], [4.08, 2.09, 29.75], [1.76, 3.91, 28.33], [3.12, 2.09, 27.65], [4.41, 3.89, 26.9], [2.11, 5.74, 48.58], [0.85, 0.26, 47.69], [4.1, 5.73, 47.09], [1.78, 0.26, 45.67], [3.08, 5.73, 44.91], [4.41, 0.26, 44.16], [2.09, 5.73, 42.79], [0.76, 0.27, 42.04], [4.08, 5.74, 41.28], [1.76, 0.27, 39.91], [3.09, 5.74, 39.15], [4.41, 0.26, 38.39], [2.09, 5.73, 37.02], [0.76, 0.27, 36.27], [4.08, 5.74, 35.51], [1.76, 0.27, 34.14], [3.09, 5.74, 33.38], [4.41, 0.26, 32.62], [2.08, 5.73, 31.26], [0.76, 0.26, 30.51], [4.09, 5.73, 29.76], [1.79, 0.27, 28.39], [3.18, 5.75, 27.69], [4.51, 0.27, 26.97]], "relaxed_positions_A": [[1.59, 5.05, 7.42], [3.05, 1.4, 7.42], [4.6, 0.44, 8.25], [0.04, 4.08, 8.25], [2.39, 2.23, 8.08], [2.26, 5.88, 8.08], [1.09, 2.25, 8.04], [3.56, 5.9, 8.04], [2.99, 3.12, 8.85], [1.66, 6.77, 8.85], [3.98, 0.77, 10.18], [0.66, 4.42, 10.18], [2.34, 3.42, 10.86], [2.3, 7.07, 10.86], [0.01, 5.25, 10.9], [4.64, 1.61, 10.9], [3.37, 5.26, 10.87], [1.27, 1.61, 10.87], [0.64, 6.08, 11.64], [4.0, 2.44, 11.64], [1.68, 3.75, 12.86], [2.97, 0.1, 12.86], [4.65, 6.4, 13.62], [4.65, 2.75, 13.62], [2.32, 0.92, 13.62], [2.32, 4.57, 13.62], [1.03, 0.92, 13.62], [3.61, 4.57, 13.62], [2.97, 1.75, 14.37], [1.68, 5.39, 14.37], [4.0, 6.71, 15.59], [0.64, 3.06, 15.59], [2.32, 2.06, 16.34], [2.32, 5.71, 16.34], [4.65, 3.89, 16.34], [4.65, 0.24, 16.34], [3.36, 3.89, 16.34], [1.29, 0.24, 16.34], [0.64, 4.71, 17.1], [4.0, 1.06, 17.1], [1.68, 2.38, 18.31], [2.97, 6.02, 18.31], [4.65, 5.02, 19.07], [4.65, 1.37, 19.07], [2.32, 6.85, 19.07], [2.32, 3.2, 19.07], [1.03, 6.85, 19.07], [3.61, 3.2, 19.07], [2.97, 0.37, 19.82], [1.68, 4.02, 19.82], [4.01, 5.33, 21.06], [0.64, 1.67, 21.05], [2.35, 0.71, 21.82], [2.31, 4.35, 21.8], [-0.01, 2.5, 21.78], [0.01, 6.16, 21.8], [3.36, 2.53, 21.75], [1.29, 6.18, 21.77], [0.64, 3.31, 22.54], [4.01, 6.95, 22.58], [1.82, 0.98, 23.82], [2.8, 4.51, 23.84], [4.52, 3.68, 24.41], [0.21, 0.04, 24.49], [2.12, 5.28, 24.64], [2.57, 1.59, 24.7], [0.87, 5.45, 24.34], [3.81, 1.79, 24.36], [2.63, 5.85, 25.63], [2.12, 1.93, 25.82], [2.13, 1.99, 48.53], [0.88, 3.81, 47.63], [4.12, 1.99, 47.04], [1.8, 3.81, 45.62], [3.11, 1.99, 44.86], [4.43, 3.81, 44.11], [2.11, 1.99, 42.74], [0.78, 3.82, 41.99], [4.1, 2.0, 41.23], [1.78, 3.82, 39.86], [3.11, 1.99, 39.1], [4.43, 3.81, 38.34], [2.11, 1.99, 36.97], [0.78, 3.82, 36.22], [4.1, 2.0, 35.46], [1.78, 3.82, 34.09], [3.11, 1.99, 33.33], [4.43, 3.81, 32.57], [2.11, 1.99, 31.21], [0.78, 3.81, 30.44], [4.11, 1.99, 29.7], [1.8, 3.82, 28.31], [3.13, 1.99, 27.62], [4.45, 3.79, 26.87], [2.13, 5.64, 48.53], [0.88, 0.16, 47.63], [4.12, 5.64, 47.04], [1.8, 0.16, 45.62], [3.11, 5.63, 44.86], [4.43, 0.16, 44.11], [2.11, 5.64, 42.74], [0.78, 0.17, 41.99], [4.1, 5.64, 41.23], [1.78, 0.17, 39.86], [3.11, 5.64, 39.1], [4.43, 0.16, 38.34], [2.11, 5.64, 36.97], [0.78, 0.17, 36.22], [4.1, 5.64, 35.46], [1.78, 0.17, 34.09], [3.11, 5.64, 33.33], [4.43, 0.16, 32.57], [2.11, 5.63, 31.21], [0.79, 0.16, 30.45], [4.11, 5.63, 29.71], [1.81, 0.16, 28.34], [3.16, 5.65, 27.63], [4.49, 0.17, 26.92]], "largest_force_eV_per_A": 0.019}, "notes_on_the_results": {"warnings": ["The comparison with measurements had no search of the whole zone, and took every spin–orbit shift from r²SCAN, so it doesn't test how the edges of FeSe₂ are found here."]}, "run_times": ["structure search with the learned potential PET-MAD and D3 (118 atoms): 720 s on 16 vCPUs (AMD EPYC).", "r²SCAN+rVV10 potentials and edges of a bulk crystal in our DFT code, 2 runs (6 to 10 atoms): 5 to 6 s each on 16 vCPUs (AMD EPYC).", "HSE06 band edges of a bulk crystal in our DFT code, 2 runs (6 to 10 atoms): 6 to 12 s each on 16 vCPUs (AMD EPYC).", "r²SCAN+rVV10 relaxation of a slab in our DFT code, 4 runs (48 to 118 atoms): 31 to 721 s each on 16 vCPUs (AMD EPYC).", "r²SCAN+rVV10 single point of a slab in our DFT code, 3 runs (48 to 118 atoms): 24 to 183 s each on 16 vCPUs (AMD EPYC).", "HSE06 band edges of ZnCO₃, at listed points and over the zone, in our DFT code (10 atoms): 26 s on 16 vCPUs (Intel Xeon).", "HSE06 band edges of FeSe₂, at listed points and over the zone, in our DFT code (6 atoms): 11 s on 16 vCPUs (AMD EPYC)."]}